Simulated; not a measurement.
{"formula": "La10Ga3As3", "space_group": "P-62m", "property": "orbital make-up of the electronic states", "method": {"name": "r²SCAN, with Löwdin's projections of the states", "program": "our DFT code", "known_error": "In our tests on 61 crystals, our DFT code and VASP agreed within 0.05 eV on a centre and 1 point on a share nine times in ten, but another choice of orbitals often changes a share by 10 to 60% of itself, and typically moves a centre by 0.1 eV, or by 0.3 for an early metal's d and 0.7 for a metal's p."}, "notes": ["Our DFT code projects the states on free atoms' orbitals, made orthogonal by Löwdin's method, and our own script averages over energy, so counts and shares are approximate.", "A shell's centre is the mean energy of the middle 80% of its filled states, over all its element's atoms, and its marks are the means around their 10% and 90% points. Its count includes its share of the bonds, so a formally empty shell has one too.", "Energies are from the Fermi level, and states are counted down to −12 eV, or −17 for La 5d, Ga 4s, Ga 4p, As 4s and As 4p. A shell may have gaps between its marks, so its centre is a mean and needn't be a level. Weight in a distant band can pull a mark far out, and the centre too.", "Densities of states are of both spins, and are converged to about 5%, except beside narrow peaks and in dips. Those at the Fermi level are averaged over about 0.1 eV, so beside a steep edge they take in its tail.", "The rest of the states lies in shells that aren't named, such as most elements' outer s, or in no orbital, as between the atoms. Most metals' empty p shells aren't projected on, so their neighbours' counts and shares take in part of that weight.", "The d shell of La is wide enough to take in part of the neighbours' states, so its weight in the filled states and at the Fermi level can be too high.", "The f shell of La is empty in the free atom, so its count is mixed in from other states, and its weight in the filled states and at the Fermi level depends much on the projection."], "caution": "The crystal's structure or ground state is in some doubt; see the notes after the results.", "structure": {"cell": {"a": 9.058, "c": 6.8}, "sites": [["La", "3f", 0.2531, 0, 0], ["La", "3g", 0.7531, 0, 0.5], ["La", "4h", "1/3", "2/3", 0.2666], ["Ga", "3f", 0.6087, 0, 0], ["As", "3g", 0.3831, 0, 0.5]], "relaxed_in": "r²SCAN", "starting_structure": "a guess, made by putting other elements into a known structure and scaling its cell"}, "values": {"filled_shells": {"La 5d": {"electrons_per_atom": 2.1, "centre_eV": -1.51, "lower_mark_eV": null, "upper_mark_eV": -0.2}, "La 4f": {"electrons_per_atom": 0.1, "centre_eV": -1.17, "lower_mark_eV": -3.6, "upper_mark_eV": -0.1}, "Ga 4s": {"electrons_per_atom": 1.2, "centre_eV": -5.65, "lower_mark_eV": -6.0, "upper_mark_eV": -4.5}, "Ga 4p": {"electrons_per_atom": 2.2, "centre_eV": -0.95, "lower_mark_eV": -2.4, "upper_mark_eV": -0.2}, "As 4s": {"electrons_per_atom": 1.5, "centre_eV": -10.54, "lower_mark_eV": -10.8, "upper_mark_eV": -10.1}, "As 4p": {"electrons_per_atom": 3.7, "centre_eV": -2.73, "lower_mark_eV": -3.3, "upper_mark_eV": -1.5}}, "states_at_the_fermi_level_per_eV_per_atom": 0.81, "mean_states_per_eV_per_atom_in_ranges_from_the_fermi_level": {"−1.5 to 0 eV": 0.96, "−0.3 to 0 eV": 1.08, "0 to 0.3 eV": 0.78, "0 to 1.5 eV": 1.07}, "shares_at_the_fermi_level_percent": {"La 5d": 65, "Ga 4p": 18, "La 4f": 6, "As 4p": 2, "the rest": 8}, "states_at_the_fermi_level_per_eV_per_atom_of_its_element": {"La 5d": 0.84, "La 4f": 0.083, "Ga 4s": 0.017, "Ga 4p": 0.76, "As 4s": 0.016, "As 4p": 0.082}}, "ground_state": {"method": "r²SCAN", "program": "our DFT code", "energy_above_hull_meV_per_atom": 86, "magnetic_order": "ferromagnetic", "kind_of_order_is_decided_in_this_method": false}, "notes_on_the_results": {"notes": ["Part of La 5d lies far down, among the s bands, which pull its lower mark down to −5.3 eV, so that isn't given as a value.", "Within 1.5 eV of the Fermi level the density of states, per eV and atom and averaged over about 0.1 eV, is highest (1.52) at +1.30 eV. Within 1.5 eV of the Fermi level it is lowest (0.38) at the lower end of that range.", "The remaining notes are on the crystal's structure and ground state.", "The magnetic order is undecided, since the lowest states are too close to rank with confidence. DFT often gives a metal weak moments that the real one lacks, so this one's may not be real."]}, "run_times": {"this_property": ["Our DFT code, r²SCAN single point with density of states, 2 runs (16 atoms, 810-point k-mesh for the density of states, spin-polarised): 3.0 min (5×5×5 k-mesh) and 4.0 min (392 k-points) on 16 vCPUs (AMD EPYC)."]}}